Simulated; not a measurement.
{"series": "Co clusters on Cu(100)", "what_changes": "the number of atoms", "about": "These values are gathered from the members' own records, and the series may have further members that aren't given here. A pair of members is compared in the methods that have both. The methods disagree on it if two put it in opposite orders, each by more than any stated margin, and it's otherwise too close to tell if one is within that margin. Signs are counted likewise. A percentage is null where the mean size is within the margin. Agreement between methods doesn't show that they're right.", "quantities": [{"quantity": "binding of the last atom, against a lone adatom, in eV", "methods_and_checks": ["Slab DFT in our DFT code, on the lowest flat and heaped clusters that a search with learned potentials and DFT found. Each semilocal method relaxed those, and any hybrid's or VASP's values are single points. A positive binding is a gain. One that breaks or much stretches a bond of the slab counts as reacted, and is used only where no other was found, or where most clusters react. A cluster is heaped if an atom sits on top of others, or stands over 1.2 Å above one and clearly further from the slab, so an upright one counts. Any other is called flat, and can be tilted, puckered or even three-dimensional. Either may be a saddle. This method missed our own marks against measurements. In r²SCAN+rVV10, dimers' binding on metals had a median error of 47% (0.09 eV; always guessing the measured median gives 34%), too strong in 6 of 14, with the right sign in 10 of 11 changes over 0.1 eV. Lone atoms' binding, nearly all on metals, had a median error of 26% (0.53 eV; always guessing the measured median gives 15%), too strong in 21 of 26, with the right sign in 48 of 62 changes over 0.1 eV. Whether the flat cluster of six is the lower gave the observed wetting in 50 of 59 pairs, and wrongly said 'wets' in 9 and 'does not wet' in 0, while guessing that metals alone are wetted gets 50. No nitride, silica or passivated face was among these. The search can miss a form's lowest cluster, and the slab, its mesh or a sheet's cell can be too small. A search of twice the effort from another seed, on 25 random pairs whose surface mostly stays intact, ended over 0.1 eV lower for 8 of 129 structures and as much higher for 1 (by at most 1.2 eV, or 11% of that one's binding against free atoms). It found 6 forms that the first hadn't, and missed 3. With a denser mesh (and a metal one layer thicker) or a wider sheet, the binding per atom of 12 clusters of four against free atoms moved by at most 0.09 eV (2%). Heaped less flat moved by at most 0.11 eV (10% of its mean size), but for one case whose new search missed the lowest heap, by 2.0 eV."], "members": [{"member": "2 atoms", "r²SCAN+rVV10": 0.43, "RPBE": 0.67}, {"member": "3 atoms", "r²SCAN+rVV10": 0.56, "RPBE": 0.77}, {"member": "4 atoms", "r²SCAN+rVV10": 0.79, "RPBE": 1.29}, {"member": "5 atoms", "r²SCAN+rVV10": 0.53, "RPBE": 0.9}, {"member": "6 atoms", "r²SCAN+rVV10": 0.81, "RPBE": 0.84}], "agreement": {"margin": 0.05, "RPBE against r²SCAN+rVV10": {"on_each_member's_sign": {"agree": 5, "disagree": 0}, "on_each_pair's_order": {"agree": 7, "disagree": 1, "too_close_to_tell": 2}, "mean_difference": 0.27, "mean_absolute_difference_as_percent_of_the_mean_size": 43.3, "mean_absolute_difference_in_changes_between_members_as_percent_of_their_mean_size": 107.8}}}, {"quantity": "energy per atom over the bulk metal, in eV", "methods_and_checks": ["Slab DFT in our DFT code, on the lowest flat and heaped clusters that a search with learned potentials and DFT found. Each semilocal method relaxed those, and any hybrid's or VASP's values are single points. A positive binding is a gain. One that breaks or much stretches a bond of the slab counts as reacted, and is used only where no other was found, or where most clusters react. A cluster is heaped if an atom sits on top of others, or stands over 1.2 Å above one and clearly further from the slab, so an upright one counts. Any other is called flat, and can be tilted, puckered or even three-dimensional. Either may be a saddle. This method missed our own marks against measurements. In r²SCAN+rVV10, dimers' binding on metals had a median error of 47% (0.09 eV; always guessing the measured median gives 34%), too strong in 6 of 14, with the right sign in 10 of 11 changes over 0.1 eV. Lone atoms' binding, nearly all on metals, had a median error of 26% (0.53 eV; always guessing the measured median gives 15%), too strong in 21 of 26, with the right sign in 48 of 62 changes over 0.1 eV. Whether the flat cluster of six is the lower gave the observed wetting in 50 of 59 pairs, and wrongly said 'wets' in 9 and 'does not wet' in 0, while guessing that metals alone are wetted gets 50. No nitride, silica or passivated face was among these. The search can miss a form's lowest cluster, and the slab, its mesh or a sheet's cell can be too small. A search of twice the effort from another seed, on 25 random pairs whose surface mostly stays intact, ended over 0.1 eV lower for 8 of 129 structures and as much higher for 1 (by at most 1.2 eV, or 11% of that one's binding against free atoms). It found 6 forms that the first hadn't, and missed 3. With a denser mesh (and a metal one layer thicker) or a wider sheet, the binding per atom of 12 clusters of four against free atoms moved by at most 0.09 eV (2%). Heaped less flat moved by at most 0.11 eV (10% of its mean size), but for one case whose new search missed the lowest heap, by 2.0 eV."], "members": [{"member": "2 atoms", "r²SCAN+rVV10": 1.27, "RPBE": 1.4}, {"member": "3 atoms", "r²SCAN+rVV10": 1.15, "RPBE": 1.26}, {"member": "4 atoms", "r²SCAN+rVV10": 1.04, "RPBE": 1.06}, {"member": "5 atoms", "r²SCAN+rVV10": 1.02, "RPBE": 1.01}, {"member": "6 atoms", "r²SCAN+rVV10": 0.96, "RPBE": 0.99}], "agreement": {"margin": 0.04, "RPBE against r²SCAN+rVV10": {"on_each_member's_sign": {"agree": 5, "disagree": 0}, "on_each_pair's_order": {"agree": 8, "disagree": 0, "too_close_to_tell": 2}, "mean_difference": 0.056, "mean_absolute_difference_as_percent_of_the_mean_size": 5.5, "mean_absolute_difference_in_changes_between_members_as_percent_of_their_mean_size": 49.3}}}, {"quantity": "heaped less flat, for the whole cluster (positive if flat is lower), in eV", "methods_and_checks": ["Slab DFT in our DFT code, on the lowest flat and heaped clusters that a search with learned potentials and DFT found. Each semilocal method relaxed those, and any hybrid's or VASP's values are single points. A positive binding is a gain. One that breaks or much stretches a bond of the slab counts as reacted, and is used only where no other was found, or where most clusters react. A cluster is heaped if an atom sits on top of others, or stands over 1.2 Å above one and clearly further from the slab, so an upright one counts. Any other is called flat, and can be tilted, puckered or even three-dimensional. Either may be a saddle. This method missed our own marks against measurements. In r²SCAN+rVV10, dimers' binding on metals had a median error of 47% (0.09 eV; always guessing the measured median gives 34%), too strong in 6 of 14, with the right sign in 10 of 11 changes over 0.1 eV. Lone atoms' binding, nearly all on metals, had a median error of 26% (0.53 eV; always guessing the measured median gives 15%), too strong in 21 of 26, with the right sign in 48 of 62 changes over 0.1 eV. Whether the flat cluster of six is the lower gave the observed wetting in 50 of 59 pairs, and wrongly said 'wets' in 9 and 'does not wet' in 0, while guessing that metals alone are wetted gets 50. No nitride, silica or passivated face was among these. The search can miss a form's lowest cluster, and the slab, its mesh or a sheet's cell can be too small. A search of twice the effort from another seed, on 25 random pairs whose surface mostly stays intact, ended over 0.1 eV lower for 8 of 129 structures and as much higher for 1 (by at most 1.2 eV, or 11% of that one's binding against free atoms). It found 6 forms that the first hadn't, and missed 3. With a denser mesh (and a metal one layer thicker) or a wider sheet, the binding per atom of 12 clusters of four against free atoms moved by at most 0.09 eV (2%). Heaped less flat moved by at most 0.11 eV (10% of its mean size), but for one case whose new search missed the lowest heap, by 2.0 eV."], "members": [{"member": "4 atoms", "r²SCAN+rVV10": 0.99, "RPBE": 0.81}, {"member": "5 atoms", "r²SCAN+rVV10": 0.25, "RPBE": -0.32}, {"member": "6 atoms", "r²SCAN+rVV10": 0.4, "RPBE": 0.19}], "agreement": {"margin": 0.05, "RPBE against r²SCAN+rVV10": {"on_each_member's_sign": {"agree": 2, "disagree": 1}, "on_each_pair's_order": {"agree": 3, "disagree": 0}, "mean_difference": -0.32, "mean_absolute_difference_as_percent_of_the_mean_size": 58.5, "mean_absolute_difference_in_changes_between_members_as_percent_of_their_mean_size": 52.7}}}]}